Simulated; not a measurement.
{"series": "Selective deposition: each precursor on a layer of MeSO₃H [methanesulfonic acid] on amorphous Si₃N₄ with 4.3 NH₂ and 4.3 NH per nm²", "what_changes": "the precursor", "about": "These values are gathered from the members' own records, and the series may have further members that aren't given here. A pair of members is compared in the methods that have both. The methods disagree on it if two put it in opposite orders, each by more than any stated margin, and it's otherwise too close to tell if one is within that margin. Signs are counted likewise. A percentage is null where the mean size is within the margin. Agreement between methods doesn't show that they're right.", "quantities": [{"quantity": "the whole precursor's adsorption energy on the full layer, in eV", "methods_and_checks": ["Plane-wave PAW DFT on slabs in the DFT code. Learned potentials proposed the structures, r²SCAN+rVV10 converged them, and any other method is a single point on those. Energies have no zero-point terms. Each member has the fastest of its searched reactions, by transition-state theory at 250 °C and 10 Pa, so the sort can change along the series. A product can fall back until its by-product leaves, or until a further step uses it up, which is assumed to take a second. An H atom that splits off an arriving molecule on a metal is assumed not to return. The layer is one packing in a small periodic cell, on an ideal slab, and a missing molecule repeats in every cell. A real layer has a range of gaps, and boundaries and dirt, and can spread aside to make room. A co-reactant can also change it, as by hydrolysing a silane's remaining ligands. So these numbers don't say whether a real film grows. No barrier in a layer has been checked against a measurement. Forty cases on layers were searched again, from another seed and with twice the effort. In r²SCAN+rVV10, 76 bound states moved by 0.06 eV on average (5% of the binding), and three were lower by 0.2 to 0.9 eV. 126 reactions' tops moved by 0.15 eV (13% of their mean distance from the gas's level): 12 were lower by 0.2 to 1.3 eV, and 14 higher by 0.2 to 1.0. So the fastest rate at 250 °C moved over a hundredfold on 17 of 75 faces. Both searches share their potentials and their rules for sites, and can miss the same path. These are calculated steps on ideal slabs, and no forecast of whether or where a film grows, even where the methods agree. A rule that we built on such steps called 22 of 50 published cases of selective deposition rightly (44%), where always saying “no selectivity” gets 25."], "members": [{"member": "Hf(NMe₂)₄ [tetrakis(dimethylamido)hafnium]", "r²SCAN+rVV10": -0.85, "rev-vdW-DF2": -0.7, "optB88-vdW": -1.02, "HSE06-D3(BJ)": -0.85, "ωB97M-V": -0.95}, {"member": "HfCp(NMe₂)₃ [(cyclopentadienyl)tris(dimethylamido)hafnium]", "r²SCAN+rVV10": -0.81, "rev-vdW-DF2": -0.71, "optB88-vdW": -1.03, "HSE06-D3(BJ)": -0.87, "ωB97M-V": -0.92}, {"member": "Mo(CO)₆ [hexacarbonylmolybdenum]", "r²SCAN+rVV10": -0.67, "rev-vdW-DF2": -0.52, "optB88-vdW": -0.79, "HSE06-D3(BJ)": -0.71, "ωB97M-V": -0.73}, {"member": "MoCl₅ [molybdenum pentachloride]", "r²SCAN+rVV10": -0.82, "rev-vdW-DF2": -0.66, "optB88-vdW": -0.89, "HSE06-D3(BJ)": -0.89}, {"member": "MoO₂Cl₂ [dichlorodioxomolybdenum]", "r²SCAN+rVV10": -0.8, "rev-vdW-DF2": -0.58, "optB88-vdW": -0.81, "HSE06-D3(BJ)": -0.89, "ωB97M-V": -0.86}, {"member": "Ru(EtCp)₂ [bis(ethylcyclopentadienyl)ruthenium]", "r²SCAN+rVV10": -0.78, "rev-vdW-DF2": -0.68, "optB88-vdW": -0.99, "HSE06-D3(BJ)": -0.84, "ωB97M-V": -0.89}, {"member": "Ru(tmm)(CO)₃ [tricarbonyl(trimethylenemethane)ruthenium]", "r²SCAN+rVV10": -0.68, "rev-vdW-DF2": -0.54, "optB88-vdW": -0.81, "HSE06-D3(BJ)": -0.68, "ωB97M-V": -0.74}, {"member": "RuO₄ [ruthenium tetroxide]", "r²SCAN+rVV10": -0.63, "rev-vdW-DF2": -0.43, "optB88-vdW": -0.62, "HSE06-D3(BJ)": -0.6}]}, {"quantity": "the energy of the fastest reaction's top on the full layer, from the reactants, in eV", "methods_and_checks": ["Plane-wave PAW DFT on slabs in the DFT code. Learned potentials proposed the structures, r²SCAN+rVV10 converged them, and any other method is a single point on those. Energies have no zero-point terms. Each member has the fastest of its searched reactions, by transition-state theory at 250 °C and 10 Pa, so the sort can change along the series. A product can fall back until its by-product leaves, or until a further step uses it up, which is assumed to take a second. An H atom that splits off an arriving molecule on a metal is assumed not to return. The layer is one packing in a small periodic cell, on an ideal slab, and a missing molecule repeats in every cell. A real layer has a range of gaps, and boundaries and dirt, and can spread aside to make room. A co-reactant can also change it, as by hydrolysing a silane's remaining ligands. So these numbers don't say whether a real film grows. No barrier in a layer has been checked against a measurement. Forty cases on layers were searched again, from another seed and with twice the effort. In r²SCAN+rVV10, 76 bound states moved by 0.06 eV on average (5% of the binding), and three were lower by 0.2 to 0.9 eV. 126 reactions' tops moved by 0.15 eV (13% of their mean distance from the gas's level): 12 were lower by 0.2 to 1.3 eV, and 14 higher by 0.2 to 1.0. So the fastest rate at 250 °C moved over a hundredfold on 17 of 75 faces. Both searches share their potentials and their rules for sites, and can miss the same path. These are calculated steps on ideal slabs, and no forecast of whether or where a film grows, even where the methods agree. A rule that we built on such steps called 22 of 50 published cases of selective deposition rightly (44%), where always saying “no selectivity” gets 25."], "members": [{"member": "Hf(NMe₂)₄ [tetrakis(dimethylamido)hafnium]", "note": "N–H* + Hf(NMe₂)₄ → N–Hf(NMe₂)₃* + HNMe₂.", "r²SCAN+rVV10": 1.26, "rev-vdW-DF2": 1.71, "optB88-vdW": 1.24, "HSE06-D3(BJ)": 1.43, "ωB97M-V": 0.94}, {"member": "HfCp(NMe₂)₃ [(cyclopentadienyl)tris(dimethylamido)hafnium]", "note": "N–H* + HfCp(NMe₂)₃ → N–Hf(C₅H₅)(NMe₂)₂* + HNMe₂. Its top is a constrained structure, and no saddle.", "r²SCAN+rVV10": 1.73, "rev-vdW-DF2": 2.0, "optB88-vdW": 1.51, "HSE06-D3(BJ)": 1.78, "ωB97M-V": 1.5}, {"member": "Mo(CO)₆ [hexacarbonylmolybdenum]", "note": "[CH₃O₃S]* + Mo(CO)₆ → [CH₃O₃S]Mo(CO)₅* + CO, where the inhibitor's group is in square brackets.", "r²SCAN+rVV10": 0.71, "rev-vdW-DF2": 0.83, "optB88-vdW": 0.49, "HSE06-D3(BJ)": 0.64, "ωB97M-V": 0.57}, {"member": "MoCl₅ [molybdenum pentachloride]", "note": "N–H* + MoCl₅ → N–MoCl₄* + HCl.", "r²SCAN+rVV10": 1.25, "rev-vdW-DF2": 1.47, "optB88-vdW": 1.22, "HSE06-D3(BJ)": 1.11}, {"member": "MoO₂Cl₂ [dichlorodioxomolybdenum]", "note": "N–H* + MoO₂Cl₂ → N–MoO₂Cl* + HCl.", "r²SCAN+rVV10": 0.9, "rev-vdW-DF2": 1.17, "optB88-vdW": 0.98, "HSE06-D3(BJ)": 0.84, "ωB97M-V": 0.94}, {"member": "Ru(EtCp)₂ [bis(ethylcyclopentadienyl)ruthenium]", "note": "N–H* + Ru(EtCp)₂ → N–Ru(EtCp)* + EtCpH.", "r²SCAN+rVV10": 3.61, "rev-vdW-DF2": 3.8, "optB88-vdW": 3.38, "HSE06-D3(BJ)": 3.73, "ωB97M-V": 3.77}, {"member": "Ru(tmm)(CO)₃ [tricarbonyl(trimethylenemethane)ruthenium]", "note": "[CH₃O₃S]* + Ru(tmm)(CO)₃ → [CH₃O₃S]Ru(tmm)(CO)₂* + CO, where the inhibitor's group is in square brackets.", "r²SCAN+rVV10": 1.3, "rev-vdW-DF2": 1.36, "optB88-vdW": 1.08, "HSE06-D3(BJ)": 1.28, "ωB97M-V": 1.11}, {"member": "RuO₄ [ruthenium tetroxide]", "note": "[CH₂O₃S]H* + RuO₄ → [CH₂O₃S]ORuO₂(OH)*, where the inhibitor's group is in square brackets.", "r²SCAN+rVV10": 1.14, "rev-vdW-DF2": 1.16, "optB88-vdW": 1.1, "HSE06-D3(BJ)": 1.07}]}, {"quantity": "the whole precursor's adsorption energy on the layer with one molecule missing, in eV", "methods_and_checks": ["Plane-wave PAW DFT on slabs in the DFT code. Learned potentials proposed the structures, r²SCAN+rVV10 converged them, and any other method is a single point on those. Energies have no zero-point terms. Each member has the fastest of its searched reactions, by transition-state theory at 250 °C and 10 Pa, so the sort can change along the series. A product can fall back until its by-product leaves, or until a further step uses it up, which is assumed to take a second. An H atom that splits off an arriving molecule on a metal is assumed not to return. The layer is one packing in a small periodic cell, on an ideal slab, and a missing molecule repeats in every cell. A real layer has a range of gaps, and boundaries and dirt, and can spread aside to make room. A co-reactant can also change it, as by hydrolysing a silane's remaining ligands. So these numbers don't say whether a real film grows. No barrier in a layer has been checked against a measurement. Forty cases on layers were searched again, from another seed and with twice the effort. In r²SCAN+rVV10, 76 bound states moved by 0.06 eV on average (5% of the binding), and three were lower by 0.2 to 0.9 eV. 126 reactions' tops moved by 0.15 eV (13% of their mean distance from the gas's level): 12 were lower by 0.2 to 1.3 eV, and 14 higher by 0.2 to 1.0. So the fastest rate at 250 °C moved over a hundredfold on 17 of 75 faces. Both searches share their potentials and their rules for sites, and can miss the same path. These are calculated steps on ideal slabs, and no forecast of whether or where a film grows, even where the methods agree. A rule that we built on such steps called 22 of 50 published cases of selective deposition rightly (44%), where always saying “no selectivity” gets 25."], "members": [{"member": "Hf(NMe₂)₄ [tetrakis(dimethylamido)hafnium]", "r²SCAN+rVV10": -1.01, "rev-vdW-DF2": -0.84, "optB88-vdW": -1.21, "HSE06-D3(BJ)": -1.05, "ωB97M-V": -1.15}, {"member": "HfCp(NMe₂)₃ [(cyclopentadienyl)tris(dimethylamido)hafnium]", "r²SCAN+rVV10": -0.96, "rev-vdW-DF2": -0.86, "optB88-vdW": -1.24, "HSE06-D3(BJ)": -1.09, "ωB97M-V": -1.11}, {"member": "Mo(CO)₆ [hexacarbonylmolybdenum]", "r²SCAN+rVV10": -0.7, "rev-vdW-DF2": -0.58, "optB88-vdW": -0.86, "HSE06-D3(BJ)": -0.77, "ωB97M-V": -0.76}, {"member": "MoCl₅ [molybdenum pentachloride]", "r²SCAN+rVV10": -1.1, "rev-vdW-DF2": -0.91, "optB88-vdW": -1.18, "HSE06-D3(BJ)": -1.19}, {"member": "MoO₂Cl₂ [dichlorodioxomolybdenum]", "r²SCAN+rVV10": -1.04, "rev-vdW-DF2": -0.89, "optB88-vdW": -1.11, "HSE06-D3(BJ)": -1.21, "ωB97M-V": -1.05}, {"member": "Ru(EtCp)₂ [bis(ethylcyclopentadienyl)ruthenium]", "r²SCAN+rVV10": -0.89, "rev-vdW-DF2": -0.78, "optB88-vdW": -1.13, "HSE06-D3(BJ)": -0.98, "ωB97M-V": -1.03}, {"member": "Ru(tmm)(CO)₃ [tricarbonyl(trimethylenemethane)ruthenium]", "r²SCAN+rVV10": -0.67, "rev-vdW-DF2": -0.58, "optB88-vdW": -0.84, "HSE06-D3(BJ)": -0.71, "ωB97M-V": -0.71}, {"member": "RuO₄ [ruthenium tetroxide]", "r²SCAN+rVV10": -0.72, "rev-vdW-DF2": -0.58, "optB88-vdW": -0.79, "HSE06-D3(BJ)": -0.67}]}, {"quantity": "the energy of the fastest reaction's top on the layer with one molecule missing, from the reactants, in eV", "methods_and_checks": ["Plane-wave PAW DFT on slabs in the DFT code. Learned potentials proposed the structures, r²SCAN+rVV10 converged them, and any other method is a single point on those. Energies have no zero-point terms. Each member has the fastest of its searched reactions, by transition-state theory at 250 °C and 10 Pa, so the sort can change along the series. A product can fall back until its by-product leaves, or until a further step uses it up, which is assumed to take a second. An H atom that splits off an arriving molecule on a metal is assumed not to return. The layer is one packing in a small periodic cell, on an ideal slab, and a missing molecule repeats in every cell. A real layer has a range of gaps, and boundaries and dirt, and can spread aside to make room. A co-reactant can also change it, as by hydrolysing a silane's remaining ligands. So these numbers don't say whether a real film grows. No barrier in a layer has been checked against a measurement. Forty cases on layers were searched again, from another seed and with twice the effort. In r²SCAN+rVV10, 76 bound states moved by 0.06 eV on average (5% of the binding), and three were lower by 0.2 to 0.9 eV. 126 reactions' tops moved by 0.15 eV (13% of their mean distance from the gas's level): 12 were lower by 0.2 to 1.3 eV, and 14 higher by 0.2 to 1.0. So the fastest rate at 250 °C moved over a hundredfold on 17 of 75 faces. Both searches share their potentials and their rules for sites, and can miss the same path. These are calculated steps on ideal slabs, and no forecast of whether or where a film grows, even where the methods agree. A rule that we built on such steps called 22 of 50 published cases of selective deposition rightly (44%), where always saying “no selectivity” gets 25."], "members": [{"member": "Hf(NMe₂)₄ [tetrakis(dimethylamido)hafnium]", "note": "N–H* + Hf(NMe₂)₄ → N–Hf(NMe₂)₃* + HNMe₂.", "r²SCAN+rVV10": 0.25, "rev-vdW-DF2": 0.62, "optB88-vdW": 0.19, "HSE06-D3(BJ)": 0.3, "ωB97M-V": 0.15}, {"member": "HfCp(NMe₂)₃ [(cyclopentadienyl)tris(dimethylamido)hafnium]", "note": "N–H* + HfCp(NMe₂)₃ → N–Hf(C₅H₅)(NMe₂)₂* + HNMe₂. It rises to its products."}, {"member": "Mo(CO)₆ [hexacarbonylmolybdenum]", "note": "Mo(CO)₆ → Mo(CO)₅* + CO.", "r²SCAN+rVV10": 0.82, "rev-vdW-DF2": 1.01, "optB88-vdW": 0.64, "HSE06-D3(BJ)": 0.78, "ωB97M-V": 0.69}, {"member": "MoCl₅ [molybdenum pentachloride]", "note": "N–H* + MoCl₅ → N–MoCl₄* + HCl. Somewhere on its path other bonds changed too, or an inhibitor was pushed up.", "r²SCAN+rVV10": -0.37, "rev-vdW-DF2": -0.17, "optB88-vdW": -0.41, "HSE06-D3(BJ)": -0.69}, {"member": "MoO₂Cl₂ [dichlorodioxomolybdenum]", "note": "N–H* + MoO₂Cl₂ → N–MoO₂Cl* + HCl.", "r²SCAN+rVV10": 0.54, "rev-vdW-DF2": 0.64, "optB88-vdW": 0.48, "HSE06-D3(BJ)": 0.36, "ωB97M-V": 0.68}, {"member": "Ru(EtCp)₂ [bis(ethylcyclopentadienyl)ruthenium]", "note": "N–H* + Ru(EtCp)₂ → N–Ru(EtCp)* + EtCpH.", "r²SCAN+rVV10": 2.52, "rev-vdW-DF2": 2.56, "optB88-vdW": 2.12, "HSE06-D3(BJ)": 2.68, "ωB97M-V": 2.81}, {"member": "Ru(tmm)(CO)₃ [tricarbonyl(trimethylenemethane)ruthenium]", "note": "[CH₃O₃S]* + Ru(tmm)(CO)₃ → [CH₃O₃S]Ru(tmm)(CO)₂* + CO, where the inhibitor's group is in square brackets.", "r²SCAN+rVV10": 1.27, "rev-vdW-DF2": 1.32, "optB88-vdW": 1.04, "HSE06-D3(BJ)": 1.23, "ωB97M-V": 1.08}, {"member": "RuO₄ [ruthenium tetroxide]", "note": "[CH₂O₃S]H* + RuO₄ → [CH₂O₃S]ORuO₂(OH)*, where the inhibitor's group is in square brackets.", "r²SCAN+rVV10": 0.66, "rev-vdW-DF2": 0.75, "optB88-vdW": 0.61, "HSE06-D3(BJ)": 0.57}]}]}